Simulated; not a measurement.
{"reaction": "Pt(acac)2 + HCOOH → Pt(HCOO)(acac) + Hacac", "what": "Protolysis in the gas: the HCOO of HCOOH takes the place of acac on Pt, and that leaves with its H.", "abbreviations": {"Hacac": "acetylacetone (enol), C5H8O2", "acac": "acetylacetonate, C5H7O2", "HCOO": "formate"}, "about": "One reaction of two uncharged molecules in the gas. The first is a precursor for atomic layer or chemical vapour deposition, a fragment of one or the product of its earlier exchanges, and the other a co-reactant, etchant, by-product or radical that it may meet. Such reactions run where doses overlap, and are only analogues of those on a surface. The reaction was listed by rule, so the same pair may react faster in another way, and its molecules may never have been made. Each is taken as a monomer, though some, such as BH3 and many of Al's, dimerise. Formulas show which atoms are joined, and no multiple bonds.", "method": {"program": "PySCF 2.15.1, in Gaussian basis sets with density fitting. Elements beyond Kr have scalar-relativistic core potentials, and lighter ones no relativity.", "search": "The learned potential OrbMol-v2 searched each molecule's shapes, conformers and spins. It sought the path from random guesses with the bonds half made, and by drawing the free molecules together, and followed each saddle down on both sides. Isomers of one complex are taken to interconvert freely.", "structures": "The lowest few forms of each molecule and the lowest path's saddles were relaxed in ωB97X-D3(BJ), in def2-TZVP with def2-SVP on C and H. So were that path's intermediates, and the reactants' complex and the deepest one where the potential binds them by over 34 kJ/mol, in one whole spin. That functional also gave the harmonic vibrations (by finite differences), the dipoles, the Mayer bond orders and the Hirshfeld charges, whose free atoms are spherical, spin-restricted Hartree–Fock ones.", "energies": "Single points on those structures in def2-TZVPD, with no counterpoise correction. ωB97M-V is the main method, and each molecule has the spin that is lowest in it. Open shells are unrestricted, and so is a singlet saddle, pair's complex or molecule with a partly filled d shell, where ωB97X-D3(BJ) finds that lower. Those states were tested for stability only in that functional, from which the others start. The d⁰ molecules of Cr, Ru and Os were tested too, unless a doubt says otherwise, but are taken as open shells only where all four functionals prefer that by 8 kJ/mol or more, since exact exchange favours it. Other singlet molecules are restricted and untested. r²SCAN has no exact exchange, and usually puts barriers too low. Spin–orbit coupling is left out, but for the levels of free O, OH and halogen atoms, which are from separate first-order PBE0 runs in our DFT code.", "thermal_terms": "Ideal gases at 1 bar, of rigid rotors with unscaled harmonic vibrations, each in one conformer. The entropy of modes under about 100 cm⁻¹ is damped by Grimme's formula. All the methods share these terms.", "rates": "Transition-state theory from the free reactants over each saddle, with Eckart's tunnelling. That is in series with their meeting, as hard spheres 5 Å across, and with the products' parting, by detailed balance with such a meeting (or for a single product, with its falling apart at kT/h). They're forward rates, in the limit of high pressure, with any complex in a steady state. An error of 10 kJ/mol changes one eightfold at 300 °C. The shared entropies' error can be tenfold too, and isn't in the spread."}, "known_errors": ["Against measurements on small molecules, ωB97M-V missed three of our five marks. Its reaction enthalpies are off by 7 kJ/mol on average (8%) in 27 cases with no transition metal, which passed, and by 20 (24%) in 14 with one, which missed. Its 16 rates of abstraction are off threefold on average, which passed. Its 12 other rates are off twentyfold, and their changes between like cases by 106%, which missed. The worst are its only two of transition metals: Ti(NMe2)4 with NH3 is ten million times too slow, for no known reason, and Fe(CO)4 with H2, which changes spin, 20,000 times too fast. Its 20 activation energies are off by 7 kJ/mol (42%), which missed. In that order CCSD(T), which lacks that Ti case, is off by 6%, 16%, elevenfold, eightfold and 21%. Four more cases have no calculated rate. Nearly all the rates are of silanes and germanes, and none is of Mo, W, Ru, Rh or Ir, nor of an exchange between centres, a silylation, an addition to an oxo or a transfer of O.", "In 47 random cases with a rate, most of them small, a separate search from other random starts gave one over ten times higher in 1 (2%), by 300,000 times, and over ten times lower in 2.", "DFT refines only the potential's lowest saddle for a stage, unless that fails. "], "molecules": {"Pt(acac)2": {"spin": "singlet", "reacting_bonds": ["Pt–O 1.99 Å, order 0.60; summed over that group's 2 donor atoms, 1.21"], "charges_e": ["Pt +0.34"], "dipole_D": 0.0, "symmetry_number": 4}, "HCOOH": {"spin": "singlet", "reacting_bonds": ["H–O 0.97 Å, order 0.95"], "dipole_D": 1.52, "symmetry_number": 1}, "Pt(HCOO)(acac)": {"spin": "singlet", "reacting_bonds": ["Pt–O 2.07 Å, order 0.53; summed over that group's 2 donor atoms, 1.05"], "charges_e": ["Pt +0.36"], "dipole_D": 2.95, "symmetry_number": 2}, "Hacac": {"spin": "singlet", "reacting_bonds": ["H–O 1.01 Å, order 0.86"], "dipole_D": 3.23, "symmetry_number": 1}}, "reaction_enthalpy_at_298_K_kJ_mol": {"ωB97M-V": 56.1, "PBE0-D3(BJ)": 58.4, "r²SCAN-D4": 58.6, "range": "2.5 kJ/mol, 4% of their mean size", "signs": "agree"}, "of_which_zero_point_kJ_mol": -0.5, "reaction_entropy_at_298_K_J_mol_K": 21.5, "ωB97M-V_reaction_free_energy_at_1_bar_kJ_mol": {"100 °C": 47.6, "200 °C": 44.9, "300 °C": 42.0, "400 °C": 39.1}, "paths": [{"whole_spin": "singlet", "tries": 240, "path": "The lowest found. A lower one may exist.", "stages": [{"saddle_between": "the reactants' complex and the products' complex, by descents on the potential, whose saddle is like this one", "imaginary_mode_cm-1": "251i", "enthalpy_over_the_free_reactants_at_298_K_kJ_mol": {"ωB97M-V": 35.2, "PW6B95-D3(BJ)": 44.5, "PBE0-D3(BJ)": 44.9, "r²SCAN-D4": 44.8, "range": "9.7 kJ/mol, 23% of their mean size", "signs": "agree"}, "of_which_zero_point_kJ_mol": 0.3, "entropy_at_298_K_J_mol_K": -159.7, "parting": ["Pt–O 2.03 Å, order 0.52; summed over that group's 2 donor atoms, 0.55", "H–O 1.01 Å, order 0.81"], "forming": ["Pt–O 2.05 Å, order 0.47", "H–O 1.78 Å, order 0.09"], "charge_on_the_first_reactants_atoms_e": -0.13, "structure_Å": "Pt 0.00 0.00 0.00; C 1.73 -1.44 3.61; H 1.58 -2.37 4.18; H 2.78 -1.35 3.32; H 1.48 -0.58 4.24; C 0.87 -1.40 2.37; O 1.02 -0.35 1.67; C 0.01 -2.47 2.08; H 0.00 -3.30 2.78; C -0.84 -2.58 0.97; C -1.70 -3.80 0.78; H -1.42 -4.30 -0.15; H -1.61 -4.50 1.62; H -2.75 -3.48 0.68; O -0.97 -1.71 0.03; C -4.88 1.16 0.18; H -5.08 0.20 0.68; H -5.65 1.29 -0.60; H -4.94 1.97 0.91; C -3.50 1.14 -0.45; O -2.64 1.93 -0.07; C -3.28 0.14 -1.50; H -4.15 -0.44 -1.83; C -2.07 -0.14 -2.05; C -1.90 -1.21 -3.09; H -1.22 -1.98 -2.70; H -1.42 -0.77 -3.98; H -2.85 -1.68 -3.38; O -0.94 0.49 -1.73; O 1.04 1.76 -0.06; C 0.67 2.81 -0.61; H 1.34 3.68 -0.57; O -0.43 3.02 -1.24; H -1.01 2.19 -1.23"}], "lowest_complexes_found": [{"what": "the reactants' complex", "enthalpy_over_the_free_reactants_at_298_K_kJ_mol": {"ωB97M-V": -37.2, "PW6B95-D3(BJ)": -34.2, "PBE0-D3(BJ)": -38.0, "r²SCAN-D4": -37.9, "range": "3.8 kJ/mol, 10% of their mean size", "signs": "agree"}, "entropy_at_298_K_J_mol_K": -138.7, "parting": ["Pt–O 1.99 Å, order 0.60; summed over that group's 2 donor atoms, 1.15", "H–O 0.99 Å, order 0.91"], "forming": ["Pt–O 4.02 Å, order 0.00", "H–O 1.85 Å, order 0.04"], "charge_on_the_first_reactants_atoms_e": 0.08}]}], "rates": {"°C": [100, 200, 300, 400], "log10_rate_constant_cm3_per_molecule_and_s": {"ωB97M-V": [-19.8, -18.6, -17.8, -17.2], "PBE0-D3(BJ)": [-21.1, -19.7, -18.7, -18.0], "r²SCAN-D4": [-21.1, -19.7, -18.7, -18.0], "range": [1.3, 1.1, 0.9, 0.8]}, "ωB97M-V_log10_chance_per_collision": [-10.3, -9.2, -8.4, -7.9], "ωB97M-V_limited_at_300_°C_by": "a saddle", "ωB97M-V_tunnelling_factor_at_the_highest_saddle": [1.0, 1.0, 1.0, 1.0]}, "doubts": ["Some of these results are doubtful; see the notes after them."], "notes_on_the_results": {"doubts": ["Pt(HCOO)(acac) didn't converge in PW6B95-D3(BJ).", "On the potential the singlet saddle's descent towards the reactants stops in a strained form, about 31 kJ/mol over them. The way between the two wasn't sought, so the barrier may be higher."]}, "run_times": ["search over shapes, conformers and spins, with the learned potential OrbMol-v2 (29 atoms): 145 s on 16 vCPUs (AMD EPYC).", "ωB97X-D3(BJ) relaxations and vibrations, and single points in four functionals, in PySCF (29 atoms): 3,255 s on 16 vCPUs (AMD EPYC).", "search over shapes, conformers and spins, with the learned potential OrbMol-v2, 3 runs (5 to 19 atoms): 21 to 92 s each on 4 vCPUs (AMD EPYC, Intel Xeon).", "ωB97X-D3(BJ) relaxations and vibrations, and single points in four functionals, in PySCF (5 atoms): 63 s on 4 vCPUs (AMD EPYC).", "ωB97X-D3(BJ) relaxations and vibrations, and single points in four functionals, in PySCF, 2 runs (15 to 19 atoms): 399 to 3,475 s each on 8 vCPUs (AMD EPYC).", "search for a reaction's path, with the learned potential OrbMol-v2, 2 runs (34 atoms): 1,741 to 4,817 s each on 16 vCPUs (AMD EPYC).", "ωB97X-D3(BJ) saddle search and vibrations, and single points in four functionals, in PySCF (34 atoms): 4,726 s on 32 vCPUs (AMD EPYC).", "ωB97X-D3(BJ) relaxation of a complex, its vibrations, and single points in four functionals, in PySCF (34 atoms): 7,008 s on 32 vCPUs (AMD EPYC)."]}